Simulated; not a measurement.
{"formula": "Ba2SnOF6", "space_group": "Cc", "property": "Bader charges", "method": {"name": "r²SCAN, with Bader's analysis of the density", "program": "our DFT code", "known_error": "In our tests on over 100 crystals, our DFT code's and VASP's mean charges of an element differed by 0.01 e in the median, and by about 0.3 e at most, in perchlorates, where our DFT code's match a calculation with all the electrons."}, "notes": ["Sites are numbered by element in the order of the structure's list, and are given only where an element's atoms differ by 0.05 e or more.", "A Bader charge is not an oxidation state: in a salt it's usually smaller, and in an alloy it also counts how the atoms share the space.", "Our own script averages the atoms' charges, and gives any maximum of the density on a bond between two like atoms of a non-metal or metalloid to those atoms.", "The values leave out spin–orbit coupling.", "The remaining notes are on the crystal's structure and ground state.", "The gap of a halide in r²SCAN is typically 25 to 35% too narrow, by our tests."], "values": {"mean_charges_e": {"Ba": 1.73, "Sn": 2.72, "O": -1.3, "F": -0.82}, "charges_of_unlike_sites_e": {"F1": -0.85, "F2": -0.8, "F3": -0.8, "F4": -0.8, "F5": -0.85, "F6": -0.79}, "mean_basin_volumes_Å3": {"Ba": 23.4, "Sn": 9.5, "O": 14.1, "F": 14.9}}, "structure": {"cell": {"a": 11.584, "b": 9.526, "c": 7.206, "beta": 126.39}, "sites": [["Ba", "4a", 0, 0.1172, 0], ["Ba", "4a", 0.2077, 0.3252, 0.6569], ["Sn", "4a", 0.3835, 0.0018, 0.5587], ["O", "4a", 0.3818, 0.0805, 0.8071], ["F", "4a", 0.0113, 0.1416, 0.379], ["F", "4a", 0.0715, 0.4003, 0.1879], ["F", "4a", 0.1883, 0.0905, 0.8976], ["F", "4a", 0.2838, 0.1834, 0.3826], ["F", "4a", 0.3218, 0.4603, 0.0492], ["F", "4a", 0.4918, 0.1723, 0.2355]], "relaxed_in": "r²SCAN", "starting_structure": "a guess, made by putting other elements into another crystal's structure, and relaxing or resizing it with learned potentials"}, "ground_state": {"method": "r²SCAN", "program": "our DFT code", "energy_above_hull_meV_per_atom": 4, "magnetic_order": "none"}, "run_times": {"this_property": ["Our DFT code, r²SCAN single point with Bader charges (20 atoms, 120 k-points): 18 s on 16 vCPUs (AMD EPYC)."]}}